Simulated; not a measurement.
{"material": "amorphous Ga₁₅As₅Te₆₉.₆Se₁₀.₄", "family": "chalcogenide glasses", "design": {"Ge": 0, "As": 5, "Sb": 0, "Si": 0, "Ga": 15, "chalcogens": {"Te": 87, "Se": 13}}, "nominal_atomic_percent": {"Ga": 15, "As": 5, "Te": 69.6, "Se": 10.4}, "method": "One small cell of this glass, which a learned potential quenched from the melt. r²SCAN-D3 in the DFT code relaxed the atoms without spin, in a cell whose volume the potential had set, and HSE06 was run on the result. A gap lies between a cell's highest filled and lowest empty levels at Γ. The gap without tail states leaves about four orbitals per hundred atoms out of each band. The formation energy is from the elements' crystals, with no correction. The quench is many orders of magnitude faster than any real melt's, and the glass has no hydrogen or pores, so a deposited film may be denser or lighter. This composition may crystallise or unmix when it is really melted. In tests r²SCAN-D3 lowered the potential's resting cells by 20 to 75 meV/atom, so the potential's structures are approximate.", "check_against_measurements": "None of these values has been checked against measurements.", "atoms_in_the_cell": {"As": 4, "Ga": 12, "Se": 9, "Te": 57}, "shows_crystalline_order": false, "formation_energy_ev_per_atom": -0.067, "r2scan_gap_ev": 0.316, "r2scan_gap_without_tail_states_ev": 0.957, "hse06_gap_ev": 0.44, "hse06_gap_without_tail_states_ev": 1.304, "relaxation": {"converged": true, "steps": 41, "energy_change_ev": -4.315, "largest_force_left_ev_per_angstrom": 0.03}, "structure_from_the_learned_potential": {"cubic_cell_side_angstrom": 14.115, "positions_angstrom": {"As": [[9.379, 2.188, 8.328], [2.025, 6.51, 9.999], [2.567, 0.714, 0.168], [0.205, 5.053, 3.883]], "Ga": [[6.135, 0.439, 9.496], [0.602, 8.557, 13.242], [9.578, 8.426, 3.074], [3.653, 12.485, 11.674], [10.621, 13.218, 0.748], [1.663, 12.799, 3.849], [9.727, 13.783, 10.901], [1.273, 0.068, 7.226], [1.235, 10.736, 1.363], [4.113, 12.04, 6.571], [6.826, 11.508, 10.18], [7.727, 5.43, 12.674]], "Se": [[1.74, 10.433, 3.677], [1.298, 11.775, 11.601], [8.179, 9.687, 4.538], [3.864, 13.531, 4.642], [7.321, 13.583, 11.453], [13.323, 9.656, 0.714], [4.788, 10.549, 10.849], [8.241, 13.473, 1.074], [2.23, 12.131, 7.992]], "Te": [[2.115, 6.809, 3.381], [11.262, 7.516, 12.339], [7.948, 5.953, 10.121], [3.008, 1.783, 6.279], [13.401, 8.818, 10.988], [8.52, 6.011, 2.865], [6.871, 2.808, 8.761], [4.448, 13.061, 0.014], [0.59, 2.854, 2.498], [10.461, 4.419, 7.275], [12.556, 11.919, 8.685], [10.709, 5.905, 10.089], [5.246, 4.584, 5.364], [13.473, 6.42, 7.334], [9.614, 11.843, 4.657], [7.406, 11.072, 0.647], [6.266, 3.361, 13.269], [11.897, 9.375, 7.519], [3.718, 0.634, 10.345], [0.202, 14.09, 11.988], [7.36, 0.934, 5.076], [10.235, 2.214, 10.816], [6.031, 6.883, 1.938], [13.871, 2.932, 12.746], [10.057, 12.992, 8.379], [11.631, 11.749, 2.745], [7.1, 6.564, 5.876], [9.164, 9.087, 7.914], [8.815, 9.833, 10.535], [2.941, 9.546, 13.886], [11.672, 1.492, 1.048], [6.521, 12.596, 7.71], [10.131, 0.973, 4.842], [13.776, 13.661, 5.254], [3.477, 5.465, 8.016], [2.916, 5.962, 0.867], [13.715, 0.876, 9.217], [10.017, 4.976, 13.884], [3.281, 2.321, 2.159], [0.51, 5.908, 13.586], [11.16, 12.276, 12.485], [6.62, 3.015, 3.445], [4.007, 4.001, 11.819], [4.222, 6.746, 11.446], [6.742, 7.74, 13.557], [1.262, 8.31, 6.564], [1.987, 9.043, 9.172], [4.335, 9.531, 5.66], [0.636, 13.39, 1.353], [5.723, 8.29, 7.683], [1.299, 4.086, 6.949], [9.761, 9.548, 0.689], [10.726, 3.676, 4.583], [11.881, 7.993, 4.225], [0.433, 3.484, 10.107], [9.112, 2.491, 0.773], [12.465, 6.112, 2.304]]}}, "structure_relaxed_by_dft": {"cubic_cell_side_angstrom": 14.115, "positions_angstrom": {"As": [[9.278, 2.317, 8.111], [2.485, 6.106, 10.121], [2.413, 0.864, 0.401], [14.055, 5.34, 3.69]], "Ga": [[6.152, 0.72, 9.333], [0.776, 8.602, 13.034], [9.277, 8.414, 3.557], [4.137, 12.884, 12.409], [10.37, 12.855, 0.084], [1.233, 13.002, 4.101], [9.938, 13.867, 10.336], [1.315, 0.287, 7.427], [1.172, 10.582, 1.695], [3.833, 12.011, 6.749], [6.945, 11.756, 10.135], [8.132, 4.703, 12.627]], "Se": [[1.391, 10.6, 4.072], [1.952, 11.835, 12.5], [7.865, 10.241, 4.189], [3.623, 13.582, 4.803], [7.607, 13.901, 11.086], [13.52, 9.302, 0.748], [5.342, 10.932, 11.684], [8.034, 12.928, 0.528], [1.938, 12.203, 8.179]], "Te": [[2.072, 6.759, 3.193], [11.719, 8.151, 12.067], [8.327, 6.049, 10.4], [3.474, 1.463, 6.445], [13.891, 9.304, 10.749], [8.096, 6.009, 3.205], [6.784, 3.077, 8.518], [4.698, 13.787, 0.693], [14.029, 3.233, 2.178], [10.44, 4.525, 7.358], [12.48, 11.827, 7.723], [11.087, 5.893, 10.601], [4.822, 4.569, 4.675], [13.802, 6.229, 7.784], [9.868, 11.79, 4.326], [7.534, 10.594, 13.721], [6.616, 2.775, 13.436], [11.594, 9.088, 7.701], [3.818, 0.695, 10.608], [13.893, 0.047, 11.147], [7.055, 0.795, 4.846], [10.381, 2.337, 10.5], [5.864, 7.349, 1.918], [13.445, 2.093, 12.965], [10.017, 12.939, 7.852], [11.321, 11.119, 1.951], [6.909, 6.063, 5.69], [8.858, 9.236, 7.764], [8.738, 9.9, 10.45], [2.955, 9.88, 13.911], [11.606, 0.799, 1.173], [6.275, 12.684, 7.726], [9.818, 1.18, 4.667], [13.743, 0.37, 5.432], [3.552, 4.788, 8.124], [3.17, 6.198, 0.623], [14.053, 1.92, 9.035], [10.555, 4.5, 13.597], [2.585, 2.444, 2.47], [0.577, 5.987, 13.509], [11.241, 12.131, 11.849], [6.096, 2.67, 3.103], [4.326, 3.23, 11.93], [4.587, 6.47, 11.636], [7.296, 7.218, 13.657], [1.179, 8.379, 6.935], [2.744, 8.696, 9.281], [4.256, 9.647, 5.682], [0.626, 13.212, 1.508], [5.33, 8.635, 7.998], [1.187, 4.093, 6.769], [9.677, 8.964, 0.915], [10.414, 3.893, 4.616], [11.567, 7.866, 4.651], [0.563, 4.149, 11.224], [9.556, 2.662, 1.364], [12.016, 6.279, 2.307]]}}, "run_times": ["a learned potential's quench at 0.5 K/ps in LAMMPS, 4 melts to a run, 4 runs (399 to 401 atoms): 3,915 to 6,081 s each on 4 vCPUs (AMD EPYC, Intel Xeon).", "a learned potential's quench of 6 small cells in LAMMPS (79 atoms): 192 s on 4 vCPUs (AMD EPYC).", "r²SCAN-D3 relaxation, 6 runs (79 to 82 atoms): 337 to 1,228 s each on 16 vCPUs (AMD EPYC, Intel Xeon).", "r²SCAN-D3 single point, 6 runs (79 to 82 atoms): 12 to 33 s each on 16 vCPUs (AMD EPYC, Intel Xeon).", "HSE06 single point, 6 runs (79 to 82 atoms): 33 to 67 s each on 16 vCPUs (AMD EPYC, Intel Xeon)."]}